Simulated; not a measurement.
{"material": "P6/mmm YCu₅(11-21) on R-3m RbTbSe₂(10-14)", "family": "metals on semiconductors and insulators", "design": {"substrate": "RbTbSe2", "film": "YCu5", "fit": 1}, "method": "One abrupt interface between two stoichiometric slabs in vacuum, at 0 K, with the film strained to the substrate. Indices are on the axes of each space group's standard setting. Each crystal was relaxed beforehand in r²SCAN+rVV10 in VASP. The learned potential PET-MAD ranked its faces and endings, and with D3 chose the arrangement, and but for magnetic metals and some other magnets set the film's thinning and inner displacements and each slab's far face, which DFT holds as they are. r²SCAN+rVV10 in our DFT code (PAW, 480 eV, dipole correction) relaxed up to 6 Å on each side of the interface, and the same atoms of each slab alone, for up to three pairs of endings. The values are those of the pair with the highest work of separation less the cost of its two cuts, which is the potential's less what the bare slabs gain in DFT. Band edges are those of the unstrained bulk crystals in HSE06, plus any spin–orbit shift from r²SCAN in VASP, lined up by the atoms' potentials in each slab's middle, and followed to the interface along any field there.", "check_against_measurements": {"summary": "The barriers were compared with published measurements on 249 pairs, whatever face was measured and with a pair's two barriers related by its measured gap, and were 0.45 eV off for electrons and 0.53 for holes (root mean square), with the largest misses on wide gaps. Their differences between two substrates under one metal beat predicting none, though for electrons only narrowly without the gaps of over 5 eV, but those between two metals on one substrate didn't: they were 0.44 eV off against 0.38, though 70% of those measured at 0.2 eV or more had the right sign. The works were compared with those of 62 pairs, mostly from liquid drops on ceramics or glass and then raised by 28% (the median by which the solid metals' calculated surface energies exceed their liquids' measured surface tensions), and were 0.76 J/m² too high on average, most of all on nitrides, SiC and diamond, and their differences were worse than predicting none (1.04 against 0.54 J/m²). The dipole is unchecked. Where two metals' barriers were calculated to differ by 0.65 eV or more, the measured difference was typically a third of that, so a ranking of metals is the calculation's, and may not hold in real contacts. The 25 electron barriers that were calculated at 0.6 eV or less, with 1.5 eV or more for holes, were 0.5 eV too low on average. About a fifth of the library was added after this comparison: most of its magnets, ordered alloys and semimetals, every crystal of over 24 atoms, and those with Pr, Nd or a noble gas. Eleven electron barriers with those metals, seven of them Cr's, were then 0.77 eV off, or 0.43 without Cr on BN, which was 2.2 eV too low. Three more were stopped unfinished.", "properties": {"electron barrier": {"bar": "missed, with an error in a change of substrate of 0.63 eV, against a bar of 0.40 and 1.31 for predicting no change", "least_change_taken_as_resolved": "0.65 eV"}, "hole barrier": {"bar": "missed, with an error in a change of substrate of 0.80 eV, against a bar of 0.40 and 1.71 for predicting no change", "least_change_taken_as_resolved": "0.8 eV"}}, "failed": {"a barrier's change between two metals on one substrate": "an error of 0.44 eV, against a bar of 0.40 and 0.38 for predicting no change", "work of separation": "an error in a change of 1.04 J/m², against a bar of 0.45 and 0.54 for predicting no change"}}, "known_limit": "Against measurements of liquid metals on crystals with a gap, this method's works of separation did worse than predicting no change. They are those of ideal, clean faces, and can be many times the measured ones, above all on diamond, SiC and nitrides. Where our DFT code holds a lanthanide's 4f shell in the core, it uses pslibrary's PAW files with an added f projector. That projector was set by agreement with VASP, so a repeat in VASP isn't wholly independent.", "warnings": ["The 4f electrons of Tb are held in the core, as for a trivalent atom, by pslibrary's PAW files with an added f projector that was set by agreement with VASP.", "Nothing tests how far the two crystals would react in time, or whether this interface could be grown. Other faces, endings or oxygen contents can give very different values."], "substrate": {"formula": "RbTbSe2", "space_group": "R-3m", "lattice_lengths_A": [4.215, 4.215, 23.7], "face": "(10-14)", "cells_in_the_ending": 1, "outer_planes_before_relaxing": "RbTbSe, Se at 0.4 Å", "on_the_relaxed_bare_face": "each element's outermost atom lies at a depth of 0.0 Å for Rb, 0.0 Å for Se and 0.5 Å for Tb", "hse06_gap_eV": 2.54, "r2scan_rvv10_gap_without_spin_orbit_coupling_eV": 2.22, "spin_orbit_coupling_included": true, "bare_ionisation_energy_eV": 4.82, "bare_electron_affinity_eV": 2.28}, "film": {"formula": "YCu5", "space_group": "P6/mmm", "lattice_lengths_A": [4.995, 4.995, 4.01], "face": "(11-21)", "cells_in_the_ending": 1, "outer_planes_before_relaxing": "YCu₄, Cu at 1.1 Å, YCu₄ at 2.1 Å", "on_the_relaxed_bare_face": "each element's outermost atom lies at a depth of 0.0 Å for Cu and 0.1 Å for Y", "note": "The lattice lengths are the unstrained crystal's, and the bare levels the strained film's.", "bare_work_function_eV": 3.95}, "fit": "2 cells of YCu₅(11-21) on 2 of RbTbSe₂(10-14), with [1-100] along [1-210], in 78.2 Å² and 120 atoms; the film is strained by −1.8% and −2.6% in the plane and +2.4% along its normal", "values": {"electron_barrier_eV": 0.43, "hole_barrier_eV": 2.11, "work_of_separation_J_per_m2": 1.14, "shortest_distance_across_A": 2.47, "interface_dipole_eV": 1.24}, "standard_errors": {"work_of_separation_J_per_m2": 0.01, "electron_barrier_eV": 0.12, "hole_barrier_eV": 0.12, "interface_dipole_eV": 0.07, "shortest_distance_across_A": 0.02}, "definitions": {"electron_barrier_eV": "The substrate's conduction edge less the Fermi level.", "hole_barrier_eV": "The Fermi level less the substrate's valence edge.", "work_of_separation_J_per_m2": "The energy to part the interface into two relaxed slabs, with the film still strained.", "shortest_distance_across_A": "The shortest distance between an atom of the substrate and one of the film.", "interface_dipole_eV": "How far joining raises the film's levels against the substrate's, from where a common vacuum level puts them.", "standard_errors": "Rough allowances for tied endings, a field in a slab, charge in r²SCAN's bands or a semimetal's gap on the k-mesh. They aren't statistical, and leave out the method's own error."}, "search": ["the learned potential PET-MAD, with D3's dispersion, relaxed 32 placings of 2 pairs of endings, and has a work of separation of 1.25 J/m² for this one", "RbTbSe₂ ends, before relaxing and in one cell of its face, in RbTbSe, Se at 0.4 Å", "YCu₅ ends, before relaxing and in one cell of its face, in YCu₄, Cu at 1.1 Å, YCu₄ at 2.1 Å", "the potential has no spin, and was given Y in place of Tb"], "other_endings": ["in the same DFT with YCu₅ ending in Cu, YCu₄ at 1.1 Å, Cu at 2.1 Å, which ranks 0.03 J/m² behind: electron barrier 0.67 eV, hole barrier 1.86 eV, dipole +1.11 eV and work of separation 1.12 J/m², with a bare work function of 4.07 eV for YCu₅ and Cu–Se nearest across (its joined cell's furthest atom, of Y, moved 0.24 Å)", "another pair of endings ties with the first, in this ranking or in the potential's alone, so its values could have come first"], "bonding": "shortest distance across 2.47 Å (Cu–Se, the film's atom first); contacts within 1.17 times their covalent radii and 0.7 Å of both atoms' shortest: Cu–Se 5.1 per nm² at 2.47–2.59 Å, Y–Se 5.1 per nm² at 3.07–3.24 Å, Cu–Tb 8.9 per nm² at 3.10–3.34 Å, Cu–Rb 6.4 per nm² at 3.42–3.69 Å, Y–Tb 2.6 per nm² at 3.57–3.61 Å, Y–Rb 2.6 per nm² at 3.64–3.70 Å", "structure": {"cell_A": [[8.43, 0.0, 0.0], [0.0, 9.279, 0.0], [0.0, 0.0, 43.2]], "symbols": "Se Rb Tb Se Se Rb Tb Se Se Rb Tb Se Se Rb Tb Se Se Rb Tb Se Se Rb Tb Se Se Rb Tb Se Se Rb Tb Se Se Rb Tb Se Se Rb Tb Se Se Rb Tb Se Se Rb Tb Se Cu Y Cu Cu Cu Cu Cu Y Cu Cu Cu Cu Cu Y Cu Cu Cu Cu Cu Y Cu Cu Cu Cu Cu Y Cu Cu Cu Cu Cu Y Cu Cu Cu Cu Cu Y Cu Cu Cu Cu Cu Y Cu Cu Cu Cu Cu Y Cu Cu Cu Cu Cu Y Cu Cu Cu Cu Cu Y Cu Cu Cu Cu Cu Y Cu Cu Cu Cu", "substrate_atoms": 48, "positions_from_the_learned_potential_A": [[0.0, 2.42, 6.74], [2.11, 8.93, 6.74], [2.11, 4.23, 7.22], [4.21, 6.23, 7.19], [2.11, 4.3, 9.98], [4.22, 1.59, 10.05], [4.21, 6.3, 10.07], [2.11, 8.23, 10.28], [0.0, 6.2, 12.98], [2.11, 3.53, 13.19], [2.11, 8.17, 13.19], [4.22, 0.87, 13.41], [2.11, 8.12, 16.08], [4.22, 5.45, 16.3], [4.22, 0.81, 16.3], [2.11, 2.78, 16.51], [8.43, 0.71, 19.17], [2.18, 7.3, 19.37], [2.07, 2.7, 19.39], [4.22, 4.56, 19.72], [1.85, 2.6, 22.36], [0.0, 9.0, 22.32], [8.43, 4.88, 22.53], [2.37, 6.48, 22.68], [4.22, 2.42, 6.74], [6.33, 8.93, 6.74], [6.32, 4.23, 7.22], [8.43, 6.23, 7.19], [6.32, 4.3, 9.98], [0.0, 1.59, 10.05], [8.43, 6.3, 10.07], [6.32, 8.23, 10.28], [4.22, 6.2, 12.98], [6.32, 3.53, 13.19], [6.32, 8.17, 13.19], [8.43, 0.87, 13.41], [6.32, 8.12, 16.08], [8.43, 5.45, 16.3], [8.43, 0.81, 16.3], [6.32, 2.78, 16.51], [4.22, 0.75, 19.16], [6.26, 7.3, 19.36], [6.36, 2.7, 19.39], [8.43, 4.71, 19.63], [6.58, 2.6, 22.37], [4.21, 0.12, 22.32], [4.21, 4.23, 22.62], [6.05, 6.48, 22.67], [8.42, 6.95, 36.46], [8.42, 0.49, 35.59], [1.32, 5.14, 35.64], [7.09, 5.14, 35.64], [2.07, 7.46, 35.54], [6.33, 7.46, 35.55], [8.42, 3.45, 34.54], [8.42, 6.49, 33.54], [5.57, 6.43, 33.43], [2.84, 6.43, 33.43], [6.3, 8.77, 33.46], [2.12, 8.77, 33.46], [8.42, 0.09, 32.4], [8.42, 3.1, 31.33], [1.38, 7.71, 31.33], [7.03, 7.71, 31.33], [6.31, 5.39, 31.31], [2.11, 5.39, 31.31], [8.42, 6.03, 30.26], [8.42, 9.0, 29.23], [1.39, 4.37, 29.15], [7.02, 4.37, 29.15], [2.11, 6.69, 29.19], [6.31, 6.69, 29.19], [8.42, 2.73, 28.1], [8.42, 5.68, 27.02], [5.57, 5.61, 27.06], [2.84, 5.61, 27.06], [6.34, 7.91, 27.05], [2.08, 7.91, 27.05], [8.42, 8.62, 25.96], [4.21, 7.02, 24.99], [1.28, 6.99, 24.81], [7.15, 6.99, 24.8], [2.22, 0.05, 25.1], [1.88, 4.65, 24.95], [4.2, 2.31, 36.46], [4.2, 5.13, 35.59], [5.53, 0.5, 35.64], [2.88, 0.5, 35.64], [6.29, 2.82, 35.54], [2.12, 2.82, 35.55], [4.21, 8.09, 34.54], [4.21, 1.85, 33.54], [1.36, 1.79, 33.43], [7.05, 1.79, 33.43], [2.08, 4.13, 33.46], [6.33, 4.13, 33.46], [4.21, 4.73, 32.4], [4.21, 7.74, 31.33], [5.6, 3.07, 31.33], [2.81, 3.07, 31.33], [2.09, 0.75, 31.31], [6.32, 0.75, 31.31], [4.21, 1.39, 30.26], [4.21, 4.36, 29.2], [5.59, 9.02, 29.14], [2.82, 9.02, 29.14], [6.3, 2.07, 29.18], [2.11, 2.07, 29.18], [4.21, 7.33, 28.11], [4.21, 1.11, 26.97], [1.34, 0.99, 27.13], [7.08, 0.99, 27.13], [2.12, 3.3, 26.96], [6.29, 3.29, 26.96], [4.21, 4.08, 25.73], [8.42, 2.28, 24.92], [5.5, 2.33, 24.69], [2.91, 2.33, 24.69], [6.54, 4.65, 24.95], [6.2, 0.04, 25.1]], "relaxed_positions_A": [[0.0, 2.42, 6.74], [2.11, 8.93, 6.74], [2.11, 4.23, 7.22], [4.21, 6.23, 7.19], [2.11, 4.3, 9.98], [4.22, 1.59, 10.05], [4.21, 6.3, 10.07], [2.11, 8.23, 10.28], [0.0, 6.2, 12.98], [2.11, 3.53, 13.19], [2.11, 8.17, 13.19], [4.22, 0.87, 13.41], [2.11, 8.12, 16.08], [4.22, 5.45, 16.3], [4.22, 0.81, 16.3], [2.11, 2.78, 16.51], [8.43, 0.73, 19.15], [2.17, 7.33, 19.35], [2.07, 2.73, 19.41], [4.21, 4.58, 19.7], [1.87, 2.63, 22.36], [-0.0, 9.03, 22.3], [8.43, 4.94, 22.58], [2.37, 6.58, 22.6], [4.22, 2.42, 6.74], [6.33, 8.93, 6.74], [6.32, 4.23, 7.22], [8.43, 6.23, 7.19], [6.32, 4.3, 9.98], [0.0, 1.59, 10.05], [8.43, 6.3, 10.07], [6.32, 8.23, 10.28], [4.22, 6.2, 12.98], [6.32, 3.53, 13.19], [6.32, 8.17, 13.19], [8.43, 0.87, 13.41], [6.32, 8.12, 16.08], [8.43, 5.45, 16.3], [8.43, 0.81, 16.3], [6.32, 2.78, 16.51], [4.21, 0.77, 19.16], [6.26, 7.33, 19.35], [6.36, 2.73, 19.41], [8.43, 4.73, 19.64], [6.56, 2.63, 22.36], [4.21, 0.16, 22.32], [4.21, 4.3, 22.61], [6.06, 6.58, 22.6], [8.42, 6.92, 36.51], [8.42, 0.46, 35.63], [1.32, 5.11, 35.69], [7.09, 5.11, 35.69], [2.08, 7.43, 35.59], [6.34, 7.43, 35.59], [8.42, 3.42, 34.58], [8.42, 6.46, 33.59], [5.58, 6.4, 33.48], [2.84, 6.4, 33.48], [6.3, 8.74, 33.51], [2.12, 8.74, 33.51], [8.42, 0.06, 32.45], [8.42, 3.07, 31.38], [1.38, 7.68, 31.37], [7.03, 7.68, 31.37], [6.31, 5.37, 31.36], [2.11, 5.36, 31.36], [8.42, 6.0, 30.31], [8.42, 9.01, 29.27], [1.39, 4.35, 29.17], [7.03, 4.35, 29.17], [2.09, 6.67, 29.22], [6.33, 6.67, 29.22], [8.42, 2.68, 28.11], [8.42, 5.66, 27.03], [5.58, 5.57, 27.08], [2.84, 5.57, 27.08], [6.33, 7.88, 27.05], [2.09, 7.88, 27.05], [8.42, 8.61, 25.96], [4.21, 6.99, 25.02], [1.28, 6.94, 24.8], [7.14, 6.94, 24.79], [2.21, 0.02, 25.09], [1.91, 4.61, 25.0], [4.21, 2.28, 36.51], [4.2, 5.1, 35.63], [5.53, 0.47, 35.69], [2.88, 0.47, 35.69], [6.29, 2.8, 35.59], [2.12, 2.79, 35.59], [4.21, 8.06, 34.58], [4.21, 1.82, 33.59], [1.36, 1.76, 33.48], [7.06, 1.76, 33.48], [2.08, 4.1, 33.51], [6.33, 4.1, 33.51], [4.21, 4.7, 32.45], [4.21, 7.71, 31.38], [5.6, 3.04, 31.37], [2.82, 3.04, 31.37], [2.09, 0.73, 31.36], [6.32, 0.72, 31.36], [4.21, 1.36, 30.31], [4.21, 4.37, 29.25], [5.6, 8.99, 29.16], [2.82, 8.99, 29.16], [6.3, 2.04, 29.21], [2.12, 2.04, 29.21], [4.21, 7.3, 28.12], [4.21, 1.08, 27.0], [1.36, 0.94, 27.14], [7.06, 0.94, 27.14], [2.14, 3.25, 27.02], [6.28, 3.25, 27.02], [4.21, 4.03, 25.77], [8.43, 2.3, 24.98], [5.5, 2.29, 24.7], [2.92, 2.29, 24.7], [6.51, 4.61, 25.0], [6.21, 0.01, 25.09]], "largest_force_eV_per_A": 0.037}, "run_times": ["structure search with the learned potential PET-MAD and D3 (120 atoms): 172 s on 16 vCPUs (Intel Xeon).", "r²SCAN+rVV10 potentials and edges of a bulk crystal in our DFT code (4 atoms): 6 s on 16 vCPUs (AMD EPYC).", "HSE06 band edges of a bulk crystal in our DFT code (4 atoms): 34 s on 16 vCPUs (AMD EPYC).", "r²SCAN+rVV10 relaxation of a slab in our DFT code, 5 runs (48 to 120 atoms): 37 to 506 s each on 16 vCPUs (Intel Xeon).", "r²SCAN+rVV10 single point of a slab in our DFT code, 5 runs (48 to 120 atoms): 126 to 760 s each on 16 vCPUs (Intel Xeon)."]}